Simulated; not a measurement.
{"series": "incorporation of an adatom, as the crystal changes (dopant: As; face: (001)-2×1; cover: none)", "what_changes": "the crystal", "about": "These values are gathered from the members' own records, and the series may have further members that aren't given here. A pair of members is compared in the methods that have both. The methods disagree on it if two put it in opposite orders, each by more than any stated margin, and it's otherwise too close to tell if one is within that margin. Signs are counted likewise. A percentage is null where the mean size is within the margin. Agreement between methods doesn't show that they're right.", "quantities": [{"quantity": "the incorporation energy, in eV", "methods_and_checks": ["Plane-wave PAW DFT on slabs in the DFT code, with no zero-point terms. A learned potential proposed the structures, r²SCAN+rVV10 converged them, and any other method is a single point on those. This sort of energy hasn't been checked against measurements. RPBE has no dispersion term, so can put a state that dispersion binds, as it does a large adsorbed molecule, far too high. The methods' agreement is therefore also counted without it."], "members": [{"member": "Ge", "r²SCAN+rVV10": -0.28, "HSE06-D3(BJ)": -0.27, "rev-vdW-DF2": -0.34, "RPBE": -0.36}, {"member": "Si", "r²SCAN+rVV10": -0.4, "HSE06-D3(BJ)": -0.37, "rev-vdW-DF2": -0.35, "RPBE": -0.32}], "agreement": {"margin": 0.03, "all methods but RPBE": {"on_each_member's_sign": {"agree": 2, "disagree": 0}, "on_each_pair's_order": {"agree": 0, "disagree": 0, "too_close_to_tell": 1}}, "all methods": {"on_each_member's_sign": {"agree": 2, "disagree": 0}, "on_each_pair's_order": {"agree": 0, "disagree": 1}}, "HSE06-D3(BJ) against r²SCAN+rVV10": {"on_each_member's_sign": {"agree": 2, "disagree": 0}, "on_each_pair's_order": {"agree": 1, "disagree": 0}, "mean_difference": 0.02, "mean_absolute_difference_as_percent_of_the_mean_size": 5.9, "mean_absolute_difference_in_changes_between_members_as_percent_of_their_mean_size": 16.7}, "rev-vdW-DF2 against r²SCAN+rVV10": {"on_each_member's_sign": {"agree": 2, "disagree": 0}, "on_each_pair's_order": {"agree": 0, "disagree": 0, "too_close_to_tell": 1}, "mean_difference": -0.005, "mean_absolute_difference_as_percent_of_the_mean_size": 16.2, "mean_absolute_difference_in_changes_between_members_as_percent_of_their_mean_size": 91.7}, "RPBE against r²SCAN+rVV10": {"on_each_member's_sign": {"agree": 2, "disagree": 0}, "on_each_pair's_order": {"agree": 0, "disagree": 1}, "mean_difference": 0.0, "mean_absolute_difference_as_percent_of_the_mean_size": 23.5, "mean_absolute_difference_in_changes_between_members_as_percent_of_their_mean_size": 133.3}}}]}